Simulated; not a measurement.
{"film": "amorphous In–Ga–Zn oxide (In:Ga:Zn = 3:1:2)", "defect": "one H in an oxygen vacancy", "series": "Single H atoms in oxygen vacancies in amorphous In–Ga–Zn oxide (In:Ga:Zn = 3:1:2), from site to site", "method": "Plane-wave PAW DFT in our DFT code, at the one k-point (¼, ¼, ¼) and at the film's own fixed lattice. r²SCAN found the structures, with the middle of a smooth cutoff at 330 eV in the searches and then at 540 eV. HSE06, DD-PBE0 and HISS are single points at those structures, at 510 eV. DD-PBE0 has 1/ε∞ = 0.26 of exact exchange, by the film's calculated ε∞, and HISS is a double range-separated hybrid. An even number of electrons was relaxed without spin, and then tested for a lower magnetic state in r²SCAN, but in the hybrids only at saddles with a narrow gap. \"HSE06, relaxed\" is no single point, but has each structure converged again in HSE06. At each charge DFT relaxed starting structures about the site, and for a full shell that stayed there a learned potential proposed more. The lowest form at the site was taken, which needn't be the lowest in the cell. Where hops were searched, it then settled, step by step, into any lower minimum that it reaches with its electrons kept, either over less than 0.2 eV or, if that minimum is no hop away, by a way no higher than its lowest hop. Values are for the settled form unless they say otherwise. Only forms with the H on metal were searched, and a hydroxyl beside trapped electrons may lie lower. Further electrons count as the defect's if a metal within 4.2 Å of the H has a good share of them, so their trap may be a new bond beside it. Some starts at −1 moved metals or an O by 1 to 3 Å to make room for one, and how fast such a form arises is unknown. The learned potential followed up only the first round of those starts, and only where that gave a new or lower form. A hop moves an O or H by over 1.5 Å to another site, or changes what an H is bonded to. It keeps any trapped electrons at every minimum and saddle on its way, and in r²SCAN has a barrier back of at least 0.15 eV. Its barrier is r²SCAN's highest saddle over the start, with no zero-point energy or correction for images. Where it has several, those within 0.1 eV of that one were tested too, and some lower ones, as where its prefactor is large. Its rate adds the waiting time over any of them that lengthens the wait by a quarter or more in some method. An untested one may still be the slowest. A rate is along that one way, and counts no time in any minimum but the start. A hop's end may fall further. A single hop may be undone, so these aren't the activation energies of diffusion. Climbing-image nudged elastic bands (NEBs) ran towards the likeliest neighbouring minima. A saddle was sought at each hump, and any that converged was relaxed down both sides, until saddles, or NEBs with no hump, joined the two ends, or a few rounds had run. The lowest hops found are given, with each sort of end in turn. Rates are from harmonic transition-state theory with quantum modes and no thermal expansion, times Skodje and Truhlar's tunnelling factor for a parabolic barrier. A prefactor is one saddle's rate divided by exp(−barrier/kT), so it includes the zero-point energy, which the barrier leaves out. Every method's rate has r²SCAN's prefactor, in which any other mode within 15 cm⁻¹ of zero counts as 15. The modes are the whole cell's, at the lower cutoff. Structures and charges are r²SCAN's. In, Ga and Zn count as bonded to O within 2.65, 2.35 and 2.5 Å, and to H within 2.45, 2.2 and 2.25. A bond to O is broken or made if it passes that by 0.15 Å on both sides. Coordinates are in Å from the O, the vacant site, the H or the middle of two H.", "film's_making": "The film is modelled by 7 cubic, periodic and stoichiometric cells of 168 atoms, with no surface and no hydrogen of their own. A learned potential cooled each from a melt, at 10 K/ps from 1,900 to 700 K, at no pressure. 1 more of this film's cells was dropped for beginning to crystallise. r²SCAN relaxed the cells to zero pressure, though a cube keeps a shear stress of about 1 GPa, and aged them: it put a vacancy (neutral, and +2) or a proton at each O, or a hydride beside each metal atom, relaxed, undid that and relaxed again, and kept any form that was over 0.04 eV lower with no O–O or metal–metal bond. A wider search can still find lower ones. A sputtered or ALD film isn't made so, and its structure may differ.", "known_errors": "At 34 sites r²SCAN's search was repeated with twice the effort and another seed. Of their 50 lowest barriers, 37 stayed within 0.05 eV. The rest moved by a median of 24%, and three several-fold, mostly as the defect began in another form. At the full cutoff and with opposite finite differences, 12 hops' r²SCAN prefactors moved by 0.08 of a decade (root mean square; 20%), but the harmonic approximation itself wasn't tested. Converged again in cells eight times as large, in r²SCAN at the lower cutoff, 61 barriers moved by 0.10 eV (root mean square; 12% of their mean), and most where the defect rearranges the film widely. Nine more had saddles whose filled level lay over r²SCAN's conduction edge or within 0.3 eV of it, and at least four of those ionised. Even with their electrons kept at the defect, the nine fell by 25% on average (17% in HSE06 at those structures), and two by over 75%. At the same structures, 31 r²SCAN barriers differed in VASP by 0.05 eV (root mean square; 6%). Against the RPA at the same structures, 36 barriers of defects with H were on average 12% lower in r²SCAN, and 7 to 8% in HSE06 and DD-PBE0, while HISS's scattered by 12%. For 24 of bare vacancies, the root mean square difference was 5% in HSE06 and DD-PBE0, 10% in r²SCAN and 14% in HISS.", "lab_check": "We found no measured barrier or rate that is known to be this defect's, so these values are unchecked. Models of films' anneals and transistors' drift that were built on like calculations have missed their tests against measurements.", "cell": {"atoms": "In36 Ga12 Zn24 O96", "side_Å": 13.01, "film's_density_g/cm³": 6.19}, "site": "cell 5, site 86 (In4), an O that was chosen at random, apart from its cell's others", "charges": [{"charge": "+1", "start": {"vacant_O_site_in_the_perfect_film": {"its_metals_(and_how_many_O_each_has)": "In at 2.08 Å (5 O), In at 2.16 Å (5 O), In at 2.20 Å (6 O), In at 2.28 Å (6 O)", "Bader_charge_e": -1.29, "electron's_potential_energy_over_the_mean_at_O_eV": -0.43}, "hydrogen_is": "H on metal", "hydrogen": [{"nearest_O_Å": 2.433, "its_metals": "In at 1.77 Å (4 O), In at 2.34 Å (5 O), In at 2.35 Å (5 O)", "Bader_charge_e": -0.45}]}, "search": "49 relaxations at neighbouring places, 37 NEBs and 38 saddles", "hops": [{"hop": "from H on metal to a hydroxyl", "saddles_on_the_way": 1, "H_moves_Å": [2.7], "film's_change": {"furthest_move": "O by 0.68 Å", "move_over_0.5_Å": "2 O"}, "saddle": {"its_unstable_mode_moves_most": "H", "hydrogen": [{"nearest_O_Å": 1.471, "its_metals": "In at 1.95 Å (4 O), In at 2.37 Å (5 O)", "Bader_charge_e": -0.02}], "atoms_within_3.5_Å_of_the_moving_H_xyz": "H 0.00 0.00 0.00; O -0.52 -1.24 0.59; In 1.37 0.66 -1.23; In 0.86 -0.61 2.12; Ga 0.57 -2.33 -0.53; O -0.60 0.99 2.23; O 1.01 -1.37 -2.03; In -1.10 2.39 0.58; O 1.98 -1.88 0.80; O -1.20 2.72 -1.47; In -2.37 -2.43 0.76; O -3.05 1.39 0.94; Ga -2.42 0.56 2.44", "imaginary_wavenumber_cm⁻¹": 1186}, "end": {"hydrogen_is": "a hydroxyl", "hydrogen": [{"nearest_O_Å": 0.971, "next_O_Å": 2.41, "between_those_O_Å": 2.97, "nearest_O's_metals": "Ga at 1.97 Å (5 O), In at 2.26 Å (5 O), In at 2.35 Å (5 O)", "Bader_charge_e": 0.57}], "trapped_electrons": {"of_the_highest_filled_level": "In with 4 O has 25% (and gains 0.82 e), In with 5 O has 5% (and gains 0.15 e), In with 5 O has 4% (and gains 0.10 e)", "closest_of_those_metals": "In–In at 2.96 Å, against 3.11 in the perfect film"}}, "end_over_the_start_eV": {"r²SCAN": -0.17, "HSE06": -0.21, "DD-PBE0": -0.19, "HISS": -0.03}, "barrier_eV": {"r²SCAN": 1.13, "HSE06": 1.17, "DD-PBE0": 1.2, "HISS": 1.41}, "barrier's_range_across_methods": {"eV": 0.28, "percent_of_their_mean": 23}, "repeats": [{"method": "Exact exchange with RPA correlation in our DFT code, on r²SCAN's orbitals, with a screening cutoff of 200 eV and at the same k-point and structures. The program warns of so coarse a mesh, but in one InGaZnO₄ cell a 2×2×2 one moved a level and two barriers by under 0.01 eV (about 1% of a barrier).", "barrier_eV": 1.28}], "zero-point_change_eV": -0.06, "rates": {"100 °C": {"prefactor_THz": 99.0, "log10_of_the_rate_per_second": {"r²SCAN": -1.2, "HSE06": -1.8, "DD-PBE0": -2.1, "HISS": -5.0}, "range_in_decades": 3.8, "H's_rate_over_D's": 3.3}, "250 °C": {"prefactor_THz": 38.0, "log10_of_the_rate_per_second": {"r²SCAN": 2.7, "HSE06": 2.3, "DD-PBE0": 2.1, "HISS": 0.0}, "range_in_decades": 2.7, "H's_rate_over_D's": 2.1}, "400 °C": {"prefactor_THz": 26.0, "log10_of_the_rate_per_second": {"r²SCAN": 5.0, "HSE06": 4.7, "DD-PBE0": 4.5, "HISS": 2.9}, "range_in_decades": 2.1, "H's_rate_over_D's": 1.8}}, "notes": ["At the end, relaxing in HSE06 led to another structure, with a move of 0.6 Å, so that has no value."]}, {"hop": "from H on metal to a hydroxyl", "saddles_on_the_way": 1, "H_moves_Å": [2.28], "film's_change": {"furthest_move": "O by 0.50 Å", "bonds_broken": "1 In–O"}, "saddle": {"its_unstable_mode_moves_most": "H", "hydrogen": [{"nearest_O_Å": 1.303, "next_O_Å": 2.78, "between_those_O_Å": 2.86, "nearest_O's_metals": "Ga at 1.96 Å (4 O), In at 2.23 Å (5 O), In at 2.25 Å (6 O), In at 2.61 Å (6 O)", "its_metals": "In at 2.14 Å (4 O), In at 2.28 Å (6 O), In at 2.29 Å (5 O)", "Bader_charge_e": 0.08}], "atoms_within_3.5_Å_of_the_moving_H_xyz": "H 0.00 0.00 0.00; O -0.65 0.06 1.13; In 1.18 -0.02 -1.79; In -1.33 1.85 -0.06; In 0.89 -1.52 1.47; O 0.58 2.61 0.76; O -0.44 -2.78 0.42; O 2.05 0.29 2.10; Ga -2.52 -0.27 1.60; In 2.54 1.57 0.44; O 0.64 -1.96 -2.53; O -1.41 2.04 -2.13; O 2.17 -2.47 -0.01; O -3.21 0.74 0.25; Ga 0.48 -3.11 -1.13; In 0.31 1.76 2.85", "imaginary_wavenumber_cm⁻¹": 1353}, "end": {"hydrogen_is": "a hydroxyl", "hydrogen": [{"nearest_O_Å": 1.013, "next_O_Å": 1.61, "between_those_O_Å": 2.52, "nearest_O's_metals": "Ga at 1.95 Å (4 O), In at 2.21 Å (5 O), In at 2.42 Å (5 O)", "Bader_charge_e": 0.61}], "trapped_electrons": {"of_the_highest_filled_level": "In with 4 O has 24% (and gains 0.78 e), In with 5 O has 6% (and gains 0.17 e)", "closest_of_those_metals": "In–In at 2.93 Å, against 3.11 in the perfect film"}}, "end_over_the_start_eV": {"r²SCAN": 0.45, "HSE06": 0.45, "DD-PBE0": 0.48, "HISS": 0.75}, "barrier_eV": {"r²SCAN": 1.21, "HSE06": 1.29, "DD-PBE0": 1.32, "HISS": 1.6}, "barrier's_range_across_methods": {"eV": 0.39, "percent_of_their_mean": 28}, "zero-point_change_eV": -0.09, "rates": {"100 °C": {"prefactor_THz": 2100.0, "log10_of_the_rate_per_second": {"r²SCAN": -1.0, "HSE06": -2.2, "DD-PBE0": -2.6, "HISS": -6.2}, "range_in_decades": 5.2, "H's_rate_over_D's": 4.7}, "250 °C": {"prefactor_THz": 520.0, "log10_of_the_rate_per_second": {"r²SCAN": 3.1, "HSE06": 2.2, "DD-PBE0": 2.0, "HISS": -0.7}, "range_in_decades": 3.7, "H's_rate_over_D's": 2.3}, "400 °C": {"prefactor_THz": 320.0, "log10_of_the_rate_per_second": {"r²SCAN": 5.4, "HSE06": 4.8, "DD-PBE0": 4.6, "HISS": 2.6}, "range_in_decades": 2.9, "H's_rate_over_D's": 1.9}}, "notes": ["At the end, relaxing in HSE06 led to another structure, with a move of 0.6 Å, so that has no value."]}, {"hop": "from H on metal to a hydroxyl", "saddles_on_the_way": 2, "H_moves_Å": [2.64], "film's_change": {"furthest_move": "O by 1.35 Å", "move_over_0.5_Å": "4 O, 2 In and 1 Zn", "bonds_broken": "4 In–O, 1 Ga–O and 1 Zn–O", "bonds_made": "3 In–O and 3 Zn–O"}, "saddle": {"its_unstable_mode_moves_most": "H", "hydrogen": [{"nearest_O_Å": 1.518, "its_metals": "In at 1.89 Å (4 O), In at 2.19 Å (5 O)", "Bader_charge_e": -0.12}], "atoms_within_3.5_Å_of_the_moving_H_xyz": "H 0.00 0.00 0.00; O 0.24 -1.45 0.36; In -0.27 0.79 -1.70; In -1.16 -0.39 1.82; In 0.80 2.29 0.70; O 0.44 1.06 2.40; O -1.01 -1.10 -2.29; Ga -1.39 -2.19 -0.88; O 2.62 1.08 0.07; O 1.71 0.06 -2.30; O -2.34 -1.56 0.57; Zn 1.44 -2.31 1.62; In 2.91 -0.91 -0.90; O 0.78 2.76 -1.38", "imaginary_wavenumber_cm⁻¹": 1169}, "end": {"hydrogen_is": "a hydroxyl", "hydrogen": [{"nearest_O_Å": 0.981, "next_O_Å": 2.06, "between_those_O_Å": 3.04, "nearest_O's_metals": "Zn at 1.98 Å (4 O), Ga at 2.24 Å (5 O), In at 2.40 Å (5 O)", "Bader_charge_e": 0.59}], "trapped_electrons": {"of_the_highest_filled_level": "In with 4 O has 21% (and gains 0.79 e), In with 5 O has 7% (and gains 0.23 e)", "closest_of_those_metals": "In–In at 2.92 Å, against 3.69 in the perfect film"}}, "end_over_the_start_eV": {"r²SCAN": -0.11, "HSE06": -0.35, "DD-PBE0": -0.33, "HISS": -0.29}, "barrier_eV": {"r²SCAN": 1.46, "HSE06": 1.4, "DD-PBE0": 1.42, "HISS": 1.53}, "barrier's_range_across_methods": {"eV": 0.12, "percent_of_their_mean": 8}, "zero-point_change_eV": -0.04, "rates": {"100 °C": {"prefactor_THz": 700.0, "log10_of_the_rate_per_second": {"r²SCAN": -4.9, "HSE06": -4.1, "DD-PBE0": -4.4, "HISS": -5.8}, "range_in_decades": 1.7, "H's_rate_over_D's": 3.1}, "250 °C": {"prefactor_THz": 350.0, "log10_of_the_rate_per_second": {"r²SCAN": 0.5, "HSE06": 1.0, "DD-PBE0": 0.8, "HISS": -0.2}, "range_in_decades": 1.2, "H's_rate_over_D's": 2.0}, "400 °C": {"prefactor_THz": 270.0, "log10_of_the_rate_per_second": {"r²SCAN": 3.5, "HSE06": 3.9, "DD-PBE0": 3.8, "HISS": 3.0}, "range_in_decades": 0.9, "H's_rate_over_D's": 1.7}}}], "notes": ["At the start, relaxing in HSE06 led to another structure, with a move of 0.6 Å, so that has no value."]}], "note_on_the_runs": "A run of rough relaxations has up to four, with the time of all and the steps of the longest.", "run_times": ["rough r²SCAN relaxations of a search, in our DFT code, 18 runs (168 atoms): 321 to 589 s each on 8 vCPUs (AMD EPYC).", "rough r²SCAN bands, with their saddles and descents, in our DFT code, 37 runs (168 atoms): 111 to 1,453 s each on 8 vCPUs (AMD EPYC).", "r²SCAN saddle search and single point, in our DFT code, 3 runs (168 atoms): 221 to 314 s each on 8 vCPUs (AMD EPYC).", "single points in HSE06, DD-PBE0, HISS, with the search for lower states, in our DFT code, 6 runs (168 atoms): 40 to 52 s each on one H200.", "HSE06 saddle search and single point, in our DFT code, 3 runs (168 atoms): 33 to 40 s each on one H200.", "r²SCAN relaxation and single point, in our DFT code, 3 runs (168 atoms): 236 to 249 s each on 8 vCPUs (AMD EPYC).", "HSE06 relaxation and single point, in our DFT code, 3 runs (168 atoms): 29 to 30 s each on one H200.", "the whole cell's rough r²SCAN force constants, by finite differences, in our DFT code, 4 runs (168 atoms): 155 to 194 s each on one H200.", "single point with r²SCAN, then the RPA, in our DFT code, 2 runs (168 atoms): 95 to 96 s each on one H200."]}